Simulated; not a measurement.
{"formula": "RaCd2P2", "space_group": "P-3m1", "property": "band gap", "method": {"name": "HSE06, without phonons or spin–orbit coupling, but for the values that name the coupling", "program": "dft", "known_error": "In our tests on 150 semiconductors to which it gave 1 to 4 eV, HSE06 missed the measured gap by 0.3 eV on average, and was up to about 1 eV too narrow in ionic ones."}, "notes": ["The change that spin–orbit coupling makes to the gap is from HSE06 made self-consistent with it.", "The remaining notes are on the crystal's structure and ground state.", "Nearly all the compounds of Ra from which the hull is built are copies of like elements' compounds, so a missing competing phase is likelier than usual."], "values": {"band_gap_eV": 1.24, "gap_type": "direct", "valence_top_at": "Γ", "conduction_bottom_at": "Γ", "least_direct_gap_eV": 1.24, "band_gap_with_spin_orbit_eV": 1.2, "least_direct_gap_with_spin_orbit_eV": 1.2}, "structure": {"cell": {"a": 4.429, "c": 7.765}, "sites": [["Ra", "1a", 0, 0, 0], ["Cd", "2d", "1/3", "2/3", 0.3726], ["P", "2d", "1/3", "2/3", 0.7261]], "relaxed_in": "r²SCAN+rVV10", "starting_structure": "a guess, made by putting other elements into another crystal's structure, with its cell estimated from like compounds, by learned potentials and a fit to DFT's volumes"}, "ground_state": {"method": "r²SCAN+rVV10", "program": "dft", "energy_above_hull_meV_per_atom": 0, "band_gap_eV": 0.96, "band_gap_with_spin_orbit_eV": 0.93, "magnetic_order": "none"}, "run_times": {"this_property": ["HSE06 single point with band energies (5 atoms, 144 k-points, bands at 1 k-point): 17 s on 16 vCPUs (Intel Xeon).", "HSE06 single point (5 atoms, 36 k-points): 10 s on 16 vCPUs (Intel Xeon).", "HSE06+SOC single point (5 atoms, 36 k-points): 85 s on 16 vCPUs (Intel Xeon).", "Together these used 30 vCPU-minutes."]}}